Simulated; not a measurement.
{"formula": "Ag2PaF8", "space_group": "Fmm2", "property": "magnetic ground state among collinear orders", "method": {"name": "r²SCAN", "program": "dft", "known_error": "On oxides and halides that come out as metals without a U in our tests, it told rightly whether a magnet has a net moment or is an antiferromagnet in 25 of 44, and gave moments to 32 of 38 that have no magnetic order. Its competing phases and elements may have used any of our builds. Put on one zero, their energies agreed within 0.13 meV per atom in nine of ten, but about one magnetic run in fifty ended in another state."}, "notes": ["The moments are spins alone, and a site's is that within a sphere whose radius is about 0.4 of its atom's shortest bond.", "A label such as Ag1 counts that element's sites, in the structure's order.", "The values with spin–orbit coupling rest on a further run, with no atom moved and the spins started along c. All the others leave it out.", "Few compounds of Pa have been made, so a missing competing phase is likelier than usual.", "Without a U, r²SCAN can turn an insulating oxide or halide with moments into a metal.", "r²SCAN can give a metal moments that are too large, or that the real one lacks, and can choose the wrong order."], "caution": "Some of these results are doubtful; see the notes after them.", "structure": {"cell": {"a": 7.279, "b": 8.042, "c": 11.449}, "sites": [["Ag", "4a", 0, 0, 0], ["Ag", "4a", 0, 0, 0.3445], ["Pa", "4a", 0, 0, 0.6632], ["F", "8c", 0, 0.1666, 0.8115], ["F", "8c", 0, 0.2404, 0.5878], ["F", "8d", 0.1927, 0, 0.4873], ["F", "8d", 0.2083, 0, 0.2058]], "relaxed_in": "r²SCAN", "starting_structure": "a guess, made by putting other elements into another crystal's structure, and relaxing or resizing it with learned potentials"}, "values": {"magnetic_order": "ferromagnetic", "kind_of_order_is_decided_in_this_method": false, "net_moment_μB_per_formula_unit": 1.0, "magnetisation_T": 0.07, "site_moments_μB": {"Ag1": 0.26, "Ag2": 0.39, "F3": 0.11, "F4": 0.03}, "spin_polarisation_at_fermi_level_percent": -100, "whole_band_gap_of_the_insulating_spin_eV": 2.71, "with_spin_orbit": {"sizes_of_spin_moments_μB": {"Ag": {"from": 0.25, "to": 0.39}}, "net_spin_moment_μB_per_formula_unit": 0.98}, "without_it_on_the_same_k_points": {"sizes_of_spin_moments_μB": {"Ag": {"from": 0.26, "to": 0.4}}, "net_spin_moment_μB_per_formula_unit": 1.0}, "list_of_orders": [{"order": "parallel spins", "energy_meV_per_magnetic_atom": 0}, {"order": "spins opposed in none of the Ag1–Ag2 pairs at 3.94 Å, none at 4.05 Å and all at 4.40 Å", "energy_meV_per_magnetic_atom": 0.1}, {"order": "spins opposed in half of the Ag1–Ag2 pairs at 3.94 Å, none at 4.05 Å and all at 4.40 Å", "energy_meV_per_magnetic_atom": 0.3}, {"order": "spins opposed in all of the Ag1–Ag2 pairs at 3.94 Å, none at 4.05 Å and none at 4.40 Å", "energy_meV_per_magnetic_atom": 0.4}]}, "ground_state": {"method": "r²SCAN", "program": "dft", "energy_above_hull_meV_per_atom": 0}, "notes_on_the_results": {"notes": ["By their coarse meshes of k-points, the list's energies can be several meV off.", "The polarisation is averaged over about 0.1 eV, and is negative since it favours the minority spin.", "The magnetic order is undecided, since the lowest states are too close to rank with confidence. One of them has opposed spins and no net moment, and the values are for another.", "This is the lowest state found from 12 collinear starts. The list's distances and energies, per Ag, are from rougher runs with fewer k-points, on the structure relaxed from parallel spins. With the full k-points, and relaxed only where that promised a gain, the best other state lies 0.1 meV per Ag higher. The list leaves out further states, from +0.5 up.", "It is a half-metal, with its gap in the majority spin."]}}